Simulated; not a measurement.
{"formula": "K6RaBr8", "space_group": "Fm-3m", "property": "orbital make-up of the electronic states", "method": {"name": "r²SCAN+rVV10, with Löwdin's projections of the states", "program": "our DFT code", "known_error": "In our tests on 61 crystals, our DFT code and VASP agreed within 0.05 eV on a centre and 1 point on a share nine times in ten, but another choice of orbitals often changes a share by 10 to 60% of itself, and typically moves a centre by 0.1 eV, or by 0.3 for an early metal's d and 0.7 for a metal's p."}, "notes": ["Our DFT code projects the states on free atoms' orbitals, made orthogonal by Löwdin's method, and our own script averages over energy, so counts and shares are approximate.", "A shell's centre is the mean energy of the middle 80% of its filled states, over all its element's atoms, and its marks are the means around their 10% and 90% points. Its count includes its share of the bonds, so a formally empty shell has one too.", "Energies are from the valence-band top, and states are counted down to −17 eV. A shell may have gaps between its marks, so its centre is a mean and needn't be a level. Weight in a distant band can pull a mark far out, and the centre too.", "The shares of the highest filled and the lowest empty state are means over any states that are degenerate with them. Those within 0.3 eV can differ, since a flatter band nearby can outweigh that state.", "The empty d shell of Ra is projected on for the shares, and not for the counts.", "The d shell of Ra is wide enough to take in part of the neighbours' states, so its weight in the filled states can be too high.", "These states are calculated without spin–orbit coupling, which would split Br 4p.", "The remaining notes are on the crystal's structure and ground state.", "Nearly all the compounds of Ra from which the hull is built are copies of like elements' compounds, so a missing competing phase is likelier than usual.", "The gap of a halide in r²SCAN+rVV10 is typically 25 to 35% too narrow, by our tests.", "With spin–orbit coupling a gap in r²SCAN+rVV10 is usually too narrow, so it needn't be nearer the real one than the gap without."], "caution": "Some of these results are doubtful; see the notes after them.", "values": {"filled_shells": {"K 3p": {"electrons_per_atom": 6.0, "centre_eV": -11.49, "lower_mark_eV": -11.6, "upper_mark_eV": -11.4}, "Br 4p": {"electrons_per_atom": 5.8, "centre_eV": -0.5, "lower_mark_eV": -1.0, "upper_mark_eV": -0.1}}, "shares_within_0.3_eV_of_the_valence_band_top_percent": {"Br 4p": 97, "the rest": 2}, "shares_within_0.3_eV_of_the_conduction_band_bottom_percent": {"Br 4p": 3, "the rest": 97}, "shares_of_the_highest_filled_state_percent": {"Br 4p": 97, "the rest": 3}, "shares_of_the_lowest_empty_state_percent": {"Br 4p": 1, "the rest": 99}}, "structure": {"cell": {"a": 13.184}, "sites": [["K", "24d", 0, 0.25, 0.25], ["Ra", "4a", 0, 0, 0], ["Br", "8c", 0.25, 0.25, 0.25], ["Br", "24e", 0.2471, 0, 0]], "relaxed_in": "r²SCAN+rVV10", "starting_structure": "a guess, made by putting other elements into another crystal's structure, with its cell estimated from like compounds, by learned potentials and a fit to DFT's volumes"}, "ground_state": {"method": "r²SCAN+rVV10", "program": "our DFT code", "energy_above_hull_meV_per_atom": 52, "magnetic_order": "none"}, "notes_on_the_results": {"notes": ["The highest energy at which K 3p holds most of the states is −11.22 eV, and the next band begins 2.15 eV above that.", "The rest of the states lies in shells that aren't named, such as most elements' outer s, or in no orbital, as between the atoms. At the conduction-band bottom it is so large that the named shells are a poor description. Most metals' empty p shells aren't projected on, so their neighbours' counts and shares take in part of that weight."]}, "run_times": {"this_property": ["Our DFT code, r²SCAN+rVV10 single point with density of states, 2 runs (15 atoms, 4×4×4 k-mesh, 8×8×8 k-mesh for the density of states): 28 to 30 s each on 16 vCPUs (Intel Xeon).", "Of these, the runs added for the analysis of the shells (methods run: r²SCAN+rVV10) used 8.0 vCPU-minutes.", "Of these, the runs added for the analysis of the band edges (methods run: r²SCAN+rVV10) used 7.5 vCPU-minutes.", "A calculation may also rest on runs that weren't added for it."]}}